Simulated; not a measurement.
{"formula": "Gd6NiCl10", "space_group": "P-1", "property": "effective masses", "method": {"name": "r²SCAN+rVV10 without spin–orbit coupling or phonons, as the bare bands' conductivity masses, averaged over each edge's carriers at 300 K", "program": "The DFT code and BoltzTraP2 26.3.1", "known_error": "We have no test on magnets, whose masses depend strongly on the functional."}, "notes": ["A carrier's mass is the harmonic mean over directions.", "The distance to the next band is the least at one k-point, among the states within 0.1 eV of the edge.", "Spin–orbit coupling on its heavy atoms can change the masses markedly.", "The moments are held in their order, which a real crystal may have lost at 300 K. Another order, even of nearly the same energy, can halve or double a heavy mass.", "Coordinates of k are in the reciprocal axes of the conventional cell.", "The remaining notes are on the crystal's structure and ground state.", "r²SCAN+rVV10 can choose the wrong magnetic order, or give one to a crystal that really has none."], "caution": "The crystal's structure or ground state is in some doubt; see the notes after the results.", "values": {"electron_mass_mₑ": 1.4, "electron_masses_by_direction_mₑ": {"at 22° from a": 1.0, "at 15° from [101]": 1.3, "at 12° from the normal to the ac plane": 2.7}, "electron_density_of_states_mass_mₑ": 1.7, "effective_density_of_conduction_states_at_300_K_per_cm3": 5.7e+19, "conduction_bottom_at": "zone-boundary point k = (0.5, −0.5, 0)", "distance_to_the_next_conduction_band_of_its_spin_eV": 0.09, "hole_mass_mₑ": 1.8, "hole_masses_by_direction_mₑ": {"at 3° from b": 0.83, "at 18° from the normal to the bc plane": 2.5, "at 3° from the normal to the ab plane": 12}, "hole_density_of_states_mass_mₑ": 2.6, "effective_density_of_valence_states_at_300_K_per_cm3": 1e+20, "valence_top_at": "zone-boundary point k = (0.5, 0, 0)", "distance_to_the_next_valence_band_of_its_spin_eV": 0.13}, "structure": {"cell": {"a": 7.04, "b": 8.78, "c": 8.751, "alpha": 110.89, "beta": 97.14, "gamma": 107.52}, "sites": [["Gd", "2i", 0.0158, 0.6828, 0.8878], ["Gd", "2i", 0.1325, 0.0458, 0.7484], ["Gd", "2i", 0.3782, 0.1525, 0.1992], ["Ni", "1a", 0, 0, 0], ["Cl", "2i", 0.0949, 0.3699, 0.834], ["Cl", "2i", 0.1922, 0.7276, 0.6318], ["Cl", "2i", 0.2603, 0.0751, 0.4598], ["Cl", "2i", 0.3844, 0.4802, 0.2842], ["Cl", "2i", 0.4445, 0.8248, 0.0764]], "relaxed_in": "r²SCAN+rVV10", "starting_structure": "a guess, made by putting other elements into another crystal's structure, and relaxing or resizing it with learned potentials"}, "ground_state": {"method": "r²SCAN+rVV10", "program": "dft", "energy_above_hull_meV_per_atom": 5, "magnetic_order": "antiferromagnetic"}, "notes_on_the_results": {"notes": ["The remaining notes are on the crystal's structure and ground state.", "At its size, the gap in r²SCAN+rVV10 is typically 20 to 40% too narrow, by our tests, and can be under half the real one."]}, "run_times": {"this_property": ["r²SCAN+rVV10 single point with band energies, 5 runs (17 atoms, 96 k-points, spin-polarised): from 76 s (bands at 68 k-points) to 3.0 min (bands at 320 k-points) on 16 vCPUs (AMD EPYC), summing to 12 min.", "BoltzTraP2, band interpolation and Boltzmann transport (17 atoms, 14 bands, 596 irreducible k-points): 8 s on 4 vCPUs (Intel Xeon).", "Together these used 3.1 vCPU-hours."]}}